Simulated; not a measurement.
{"material": "P-3m1 CaI₂(0001) on Pnnm PtO₂(010)", "family": "junctions of semiconductors and insulators", "design": {"substrate": "PtO2", "film": "CaI2", "fit": 1}, "method": "One abrupt interface between two stoichiometric slabs in vacuum, at 0 K, with the film strained to the substrate. Indices are on the axes of each space group's standard setting. Each crystal was relaxed beforehand in r²SCAN+rVV10 in VASP. The learned potential PET-MAD ranked its faces and endings, and with D3 chose the arrangement, and but for magnetic metals and some other magnets set the film's thinning and inner displacements and each slab's far face, which DFT holds as they are. r²SCAN+rVV10 in our DFT code (PAW, 480 eV, dipole correction) relaxed up to 6 Å on each side of the interface, and the same atoms of each slab alone, for up to three pairs of endings. The values are those of the pair with the highest work of separation less the cost of its two cuts, which is the potential's less what the bare slabs gain in DFT. Band edges are those of the unstrained bulk crystals in HSE06, plus any spin–orbit shift from r²SCAN in VASP, lined up by the atoms' potentials in each slab's middle, and followed to the interface along any field there.", "check_against_measurements": {"summary": "The valence offsets were compared with published measurements on 103 pairs, whatever face was measured, and the conduction offsets on 40, many of them derived from measured gaps. They were 0.91 and 0.93 eV off (root mean square). Half of the valence offsets were within 0.38 eV, but 19 missed by over 1 eV, and the worst by 3.9 eV. Sorted afterwards, those with a face that is said to be made neutral by a partly filled plane, or with a warning of a field, did no better than predicting no change, and those with a gap of over 6 eV were about 1.2 eV off. The work and the dipole are unchecked. About a fifth of the library was added after this comparison: most of its magnets, ordered alloys and semimetals, every crystal of over 24 atoms, and those with Pr, Nd or a noble gas.", "properties": {"valence offset": {"bar": "missed, with a mean error in a change of 0.92 eV, against a bar of 0.35 and 1.76 for predicting no change", "least_change_taken_as_resolved": "0.95 eV"}, "conduction offset": {"bar": "missed, with a mean error in a change of 0.70 eV, against a bar of 0.35 and 1.42 for predicting no change", "least_change_taken_as_resolved": "0.95 eV"}}}, "warnings": ["Nothing tests how far the two crystals would react in time, or whether this interface could be grown. Other faces, endings or oxygen contents can give very different values."], "caution": "Some of these results are doubtful; see the notes after them.", "substrate": {"formula": "PtO2", "space_group": "Pnnm", "lattice_lengths_A": [4.501, 4.525, 3.154], "face": "(010)", "cells_in_the_ending": 1, "outer_planes_before_relaxing": "O, Pt at 1.1 Å, O₂ at 2.2 Å (the cut goes through a plane of O₂, and leaves it partly filled, with O)", "on_the_relaxed_bare_face": "each element's outermost atom lies at a depth of 0.0 Å for O and 1.1 Å for Pt", "hse06_gap_eV": 2.11, "r2scan_rvv10_gap_without_spin_orbit_coupling_eV": 0.87, "spin_orbit_coupling_included": true, "bare_ionisation_energy_eV": 8.48, "bare_electron_affinity_eV": 6.36}, "film": {"formula": "CaI2", "space_group": "P-3m1", "lattice_lengths_A": [4.473, 4.473, 6.988], "face": "(0001)", "cells_in_the_ending": 1, "outer_planes_before_relaxing": "I, Ca at 1.8 Å", "on_the_relaxed_bare_face": "each element's outermost atom lies at a depth of 0.0 Å for I and 1.7 Å for Ca", "note": "The lattice lengths are the unstrained crystal's, and the bare levels the strained film's.", "hse06_gap_eV": 4.28, "r2scan_rvv10_gap_without_spin_orbit_coupling_eV": 3.91, "spin_orbit_coupling_included": true, "bare_ionisation_energy_eV": 6.81, "bare_electron_affinity_eV": 2.53}, "fit": "4 cells of CaI₂(0001) on 5 of PtO₂(010), with [11-20] along [100], in 71.0 Å² and 186 atoms; the film is strained by +1.8% and +0.6% in the plane and −1.5% along its normal", "values": {"valence_offset_eV": 1.12, "conduction_offset_eV": 3.29, "work_of_separation_J_per_m2": 0.19, "shortest_distance_across_A": 3.03, "interface_dipole_eV": -0.55, "alignment": "staggered (type II), with the lower conduction edge in PtO₂ and the higher valence edge in CaI₂"}, "standard_errors": {}, "definitions": {"valence_offset_eV": "The film's valence edge less the substrate's.", "conduction_offset_eV": "The film's conduction edge less the substrate's.", "work_of_separation_J_per_m2": "The energy to part the interface into two relaxed slabs, with the film still strained.", "shortest_distance_across_A": "The shortest distance between an atom of the substrate and one of the film.", "interface_dipole_eV": "How far joining raises the film's levels against the substrate's, from where a common vacuum level puts them."}, "search": ["the learned potential PET-MAD, with D3's dispersion, relaxed 32 placings, and has a work of separation of 0.22 J/m² for this one", "PtO₂ ends, before relaxing and in one cell of its face, in O, Pt at 1.1 Å, O₂ at 2.2 Å (the cut goes through a plane of O₂, and leaves it partly filled, with O)", "CaI₂ ends, before relaxing and in one cell of its face, in I, Ca at 1.8 Å"], "other_endings": [], "bonding": "shortest distance across 3.03 Å (I–O, the film's atom first); contacts within 1.17 times their covalent radii and 0.7 Å of both atoms' shortest: none", "structure": {"cell_A": [[0.0, 4.501, 0.0], [-15.772, 0.0, 0.0], [0.0, 0.0, 56.0]], "symbols": "O Pt O O Pt O O Pt O O Pt O O Pt O O Pt O O Pt O O Pt O O Pt O O Pt O O Pt O O Pt O O Pt O O Pt O O Pt O O Pt O O Pt O O Pt O O Pt O O Pt O O Pt O O Pt O O Pt O O Pt O O Pt O O Pt O O Pt O O Pt O O Pt O O Pt O O Pt O O Pt O O Pt O O Pt O O Pt O O Pt O O Pt O O Pt O O Pt O O Pt O O Pt O O Pt O O Pt O O Pt O O Pt O O Pt O O Pt O O Pt O O Pt O O Pt O I Ca I I Ca I I Ca I I Ca I I Ca I I Ca I I Ca I I Ca I I Ca I I Ca I I Ca I I Ca I", "substrate_atoms": 150, "positions_from_the_learned_potential_A": [[-12.62, 2.66, 6.71], [-11.04, 2.21, 7.8], [-12.62, 1.61, 8.88], [-11.04, 3.91, 8.85], [-12.62, 0.0, 10.01], [-11.04, 0.63, 11.1], [-12.62, 2.89, 11.18], [-11.04, 2.25, 12.26], [-12.62, 1.62, 13.34], [-11.04, 3.87, 13.44], [-12.62, 0.0, 14.52], [-11.04, 0.63, 15.61], [-12.62, 2.88, 15.7], [-11.04, 2.25, 16.78], [-12.62, 1.62, 17.87], [-11.04, 3.87, 17.96], [-12.62, 0.0, 19.05], [-11.04, 0.63, 20.13], [-12.62, 2.88, 20.22], [-11.04, 2.25, 21.31], [-12.62, 1.62, 22.39], [-11.04, 3.87, 22.49], [-12.62, 0.01, 23.56], [-11.04, 0.65, 24.63], [-12.61, 2.89, 24.72], [-11.03, 2.26, 25.8], [-12.61, 1.67, 26.96], [-11.04, 3.87, 26.93], [-12.62, 4.47, 28.01], [-11.05, 0.46, 29.08], [-9.46, 2.66, 6.71], [-7.89, 2.21, 7.8], [-9.47, 1.61, 8.88], [-7.89, 3.91, 8.85], [-9.46, 0.0, 10.01], [-7.89, 0.63, 11.1], [-9.46, 2.89, 11.18], [-7.89, 2.25, 12.26], [-9.46, 1.62, 13.34], [-7.89, 3.87, 13.44], [-9.46, 0.0, 14.52], [-7.89, 0.63, 15.61], [-9.46, 2.88, 15.7], [-7.89, 2.25, 16.78], [-9.46, 1.62, 17.87], [-7.89, 3.87, 17.96], [-9.46, 0.0, 19.05], [-7.89, 0.63, 20.13], [-9.46, 2.88, 20.22], [-7.89, 2.25, 21.31], [-9.46, 1.62, 22.39], [-7.89, 3.87, 22.49], [-9.46, 0.01, 23.56], [-7.89, 0.65, 24.64], [-9.46, 2.9, 24.73], [-7.88, 2.26, 25.81], [-9.46, 1.68, 26.97], [-7.88, 3.86, 26.95], [-9.46, 4.47, 28.02], [-7.89, 0.41, 29.13], [-6.31, 2.66, 6.71], [-4.73, 2.21, 7.8], [-6.31, 1.61, 8.88], [-4.73, 3.91, 8.85], [-6.31, 0.0, 10.01], [-4.73, 0.63, 11.1], [-6.31, 2.89, 11.18], [-4.73, 2.25, 12.26], [-6.31, 1.62, 13.34], [-4.73, 3.87, 13.44], [-6.31, 0.0, 14.52], [-4.73, 0.63, 15.61], [-6.31, 2.88, 15.7], [-4.73, 2.25, 16.78], [-6.31, 1.62, 17.87], [-4.73, 3.87, 17.96], [-6.31, 0.0, 19.05], [-4.73, 0.63, 20.13], [-6.31, 2.88, 20.22], [-4.73, 2.25, 21.31], [-6.31, 1.62, 22.39], [-4.73, 3.87, 22.49], [-6.31, 0.01, 23.57], [-4.73, 0.65, 24.64], [-6.3, 2.89, 24.73], [-4.73, 2.26, 25.82], [-6.31, 1.67, 26.97], [-4.73, 3.86, 26.96], [-6.31, 4.47, 28.05], [-4.73, 0.41, 29.14], [-3.16, 2.66, 6.71], [-1.58, 2.21, 7.8], [-3.16, 1.61, 8.88], [-1.58, 3.91, 8.85], [-3.16, 0.0, 10.01], [-1.58, 0.63, 11.1], [-3.15, 2.89, 11.18], [-1.58, 2.25, 12.26], [-3.15, 1.62, 13.34], [-1.58, 3.87, 13.44], [-3.15, 0.0, 14.52], [-1.58, 0.63, 15.61], [-3.15, 2.88, 15.7], [-1.58, 2.25, 16.78], [-3.15, 1.62, 17.87], [-1.58, 3.87, 17.96], [-3.15, 0.0, 19.05], [-1.58, 0.63, 20.13], [-3.15, 2.88, 20.22], [-1.58, 2.25, 21.31], [-3.15, 1.62, 22.39], [-1.58, 3.87, 22.49], [-3.16, 0.01, 23.56], [-1.58, 0.65, 24.64], [-3.16, 2.89, 24.73], [-1.58, 2.26, 25.81], [-3.15, 1.67, 26.98], [-1.58, 3.87, 26.95], [-3.15, 4.47, 28.03], [-1.56, 0.45, 29.11], [-0.0, 2.66, 6.71], [-14.2, 2.21, 7.8], [-0.0, 1.61, 8.88], [-14.2, 3.91, 8.85], [-0.0, 0.0, 10.01], [-14.2, 0.63, 11.1], [-0.0, 2.89, 11.18], [-14.19, 2.25, 12.26], [0.0, 1.62, 13.34], [-14.19, 3.87, 13.44], [0.0, 0.0, 14.52], [-14.19, 0.63, 15.61], [0.0, 2.88, 15.7], [-14.19, 2.25, 16.78], [0.0, 1.62, 17.87], [-14.19, 3.87, 17.96], [0.0, 0.0, 19.05], [-14.19, 0.63, 20.13], [0.0, 2.88, 20.22], [-14.19, 2.25, 21.31], [0.0, 1.62, 22.39], [-14.19, 3.87, 22.49], [-0.0, 0.01, 23.56], [-14.2, 0.65, 24.63], [-0.0, 2.89, 24.72], [-14.19, 2.26, 25.8], [-15.77, 1.67, 26.96], [-14.2, 3.86, 26.94], [-15.77, 4.47, 28.02], [-14.19, 0.41, 29.11], [-7.86, 0.24, 49.29], [-9.18, 2.49, 47.55], [-6.56, 2.5, 45.79], [-7.89, 0.25, 42.34], [-9.2, 2.5, 40.58], [-6.57, 2.5, 38.83], [-7.86, 0.24, 35.52], [-9.2, 2.49, 33.79], [-6.66, 2.49, 31.92], [-3.92, 2.49, 49.29], [-5.24, 0.24, 47.55], [-2.62, 0.24, 45.79], [-3.94, 2.5, 42.34], [-5.26, 0.25, 40.58], [-2.63, 0.25, 38.83], [-3.98, 2.49, 35.42], [-5.31, 0.24, 33.65], [-2.7, 0.25, 31.98], [-15.75, 0.24, 49.29], [-1.3, 2.49, 47.55], [-14.45, 2.5, 45.79], [-15.77, 0.25, 42.34], [-1.31, 2.5, 40.58], [-14.46, 2.5, 38.83], [-15.77, 0.25, 35.39], [-1.35, 2.5, 33.67], [-14.55, 2.51, 31.84], [-11.81, 2.49, 49.29], [-13.13, 0.24, 47.55], [-10.5, 0.24, 45.79], [-11.83, 2.5, 42.34], [-13.14, 0.25, 40.58], [-10.51, 0.25, 38.83], [-11.93, 2.5, 35.39], [-13.19, 0.25, 33.56], [-10.45, 0.24, 32.05]], "relaxed_positions_A": [[-12.62, 2.66, 6.71], [-11.04, 2.21, 7.8], [-12.62, 1.61, 8.88], [-11.04, 3.91, 8.85], [-12.62, 0.0, 10.01], [-11.04, 0.63, 11.1], [-12.62, 2.89, 11.18], [-11.04, 2.25, 12.26], [-12.62, 1.62, 13.34], [-11.04, 3.87, 13.44], [-12.62, 0.0, 14.52], [-11.04, 0.63, 15.61], [-12.62, 2.88, 15.7], [-11.04, 2.25, 16.78], [-12.62, 1.62, 17.87], [-11.04, 3.87, 17.96], [-12.62, 0.0, 19.05], [-11.04, 0.63, 20.13], [-12.62, 2.88, 20.22], [-11.04, 2.25, 21.31], [-12.62, 1.62, 22.39], [-11.04, 3.87, 22.49], [-12.62, 0.0, 23.56], [-11.04, 0.64, 24.63], [-12.62, 2.89, 24.73], [-11.04, 2.27, 25.81], [-12.62, 1.66, 26.93], [-11.03, 3.88, 26.96], [-12.62, 4.47, 28.03], [-11.05, 0.44, 29.12], [-9.46, 2.66, 6.71], [-7.89, 2.21, 7.8], [-9.47, 1.61, 8.88], [-7.89, 3.91, 8.85], [-9.46, 0.0, 10.01], [-7.89, 0.63, 11.1], [-9.46, 2.89, 11.18], [-7.89, 2.25, 12.26], [-9.46, 1.62, 13.34], [-7.89, 3.87, 13.44], [-9.46, 0.0, 14.52], [-7.89, 0.63, 15.61], [-9.46, 2.88, 15.7], [-7.89, 2.25, 16.78], [-9.46, 1.62, 17.87], [-7.89, 3.87, 17.96], [-9.46, 0.0, 19.05], [-7.89, 0.63, 20.13], [-9.46, 2.88, 20.22], [-7.89, 2.25, 21.31], [-9.46, 1.62, 22.39], [-7.89, 3.87, 22.49], [-9.46, 0.0, 23.56], [-7.89, 0.64, 24.63], [-9.46, 2.89, 24.74], [-7.88, 2.27, 25.82], [-9.46, 1.66, 26.94], [-7.88, 3.88, 26.96], [-9.46, 4.47, 28.05], [-7.9, 0.34, 29.17], [-6.31, 2.66, 6.71], [-4.73, 2.21, 7.8], [-6.31, 1.61, 8.88], [-4.73, 3.91, 8.85], [-6.31, 0.0, 10.01], [-4.73, 0.63, 11.1], [-6.31, 2.89, 11.18], [-4.73, 2.25, 12.26], [-6.31, 1.62, 13.34], [-4.73, 3.87, 13.44], [-6.31, 0.0, 14.52], [-4.73, 0.63, 15.61], [-6.31, 2.88, 15.7], [-4.73, 2.25, 16.78], [-6.31, 1.62, 17.87], [-4.73, 3.87, 17.96], [-6.31, 0.0, 19.05], [-4.73, 0.63, 20.13], [-6.31, 2.88, 20.22], [-4.73, 2.25, 21.31], [-6.31, 1.62, 22.39], [-4.73, 3.87, 22.49], [-6.31, 0.0, 23.57], [-4.73, 0.64, 24.63], [-6.31, 2.89, 24.75], [-4.73, 2.27, 25.82], [-6.31, 1.65, 26.95], [-4.73, 3.88, 26.97], [-6.31, 4.45, 28.08], [-4.73, 0.33, 29.19], [-3.16, 2.66, 6.71], [-1.58, 2.21, 7.8], [-3.16, 1.61, 8.88], [-1.58, 3.91, 8.85], [-3.16, 0.0, 10.01], [-1.58, 0.63, 11.1], [-3.15, 2.89, 11.18], [-1.58, 2.25, 12.26], [-3.15, 1.62, 13.34], [-1.58, 3.87, 13.44], [-3.15, 0.0, 14.52], [-1.58, 0.63, 15.61], [-3.15, 2.88, 15.7], [-1.58, 2.25, 16.78], [-3.15, 1.62, 17.87], [-1.58, 3.87, 17.96], [-3.15, 0.0, 19.05], [-1.58, 0.63, 20.13], [-3.15, 2.88, 20.22], [-1.58, 2.25, 21.31], [-3.15, 1.62, 22.39], [-1.58, 3.87, 22.49], [-3.15, 0.0, 23.56], [-1.58, 0.65, 24.63], [-3.16, 2.89, 24.74], [-1.58, 2.27, 25.81], [-3.15, 1.66, 26.95], [-1.58, 3.88, 26.96], [-3.16, 4.46, 28.07], [-1.56, 0.39, 29.15], [-0.0, 2.66, 6.71], [-14.2, 2.21, 7.8], [-0.0, 1.61, 8.88], [-14.2, 3.91, 8.85], [-0.0, 0.0, 10.01], [-14.2, 0.63, 11.1], [-0.0, 2.89, 11.18], [-14.19, 2.25, 12.26], [0.0, 1.62, 13.34], [-14.19, 3.87, 13.44], [0.0, 0.0, 14.52], [-14.19, 0.63, 15.61], [0.0, 2.88, 15.7], [-14.19, 2.25, 16.78], [0.0, 1.62, 17.87], [-14.19, 3.87, 17.96], [0.0, 0.0, 19.05], [-14.19, 0.63, 20.13], [0.0, 2.88, 20.22], [-14.19, 2.25, 21.31], [0.0, 1.62, 22.39], [-14.19, 3.87, 22.49], [-0.0, 0.0, 23.56], [-14.19, 0.64, 24.63], [-0.0, 2.89, 24.74], [-14.19, 2.27, 25.8], [-15.77, 1.66, 26.94], [-14.2, 3.88, 26.95], [-15.77, 4.47, 28.04], [-14.19, 0.37, 29.14], [-7.87, 0.24, 49.31], [-9.19, 2.49, 47.57], [-6.57, 2.49, 45.81], [-7.9, 0.24, 42.35], [-9.21, 2.49, 40.6], [-6.58, 2.49, 38.85], [-7.87, 0.24, 35.53], [-9.2, 2.48, 33.81], [-6.65, 2.49, 31.93], [-3.93, 2.49, 49.31], [-5.25, 0.24, 47.57], [-2.63, 0.24, 45.81], [-3.95, 2.49, 42.35], [-5.27, 0.24, 40.6], [-2.64, 0.24, 38.85], [-4.0, 2.49, 35.44], [-5.32, 0.24, 33.68], [-2.69, 0.24, 32.04], [-15.76, 0.24, 49.31], [-1.31, 2.49, 47.57], [-14.46, 2.49, 45.81], [-15.78, 0.24, 42.35], [-1.32, 2.49, 40.6], [-14.47, 2.49, 38.85], [-15.78, 0.25, 35.45], [-1.35, 2.5, 33.73], [-14.54, 2.51, 31.9], [-11.81, 2.49, 49.31], [-13.14, 0.24, 47.57], [-10.51, 0.24, 45.81], [-11.84, 2.49, 42.35], [-13.15, 0.24, 40.6], [-10.52, 0.24, 38.85], [-11.91, 2.5, 35.44], [-13.2, 0.25, 33.65], [-10.48, 0.23, 32.09]], "largest_force_eV_per_A": 0.05}, "notes_on_the_results": {"warnings": ["Alone, the slab of PtO₂ has states deep in its gap, as a face that isn't fully reconstructed does. Its bare levels, the dipole and the work may therefore be far from a real surface's, and so may the line-up where the crystals hardly bond."]}, "run_times": ["structure search with the learned potential PET-MAD and D3 (186 atoms): 628 s on 16 vCPUs (AMD EPYC).", "r²SCAN+rVV10 potentials and edges of a bulk crystal in our DFT code, 2 runs (3 to 6 atoms): 3 to 5 s each on 16 vCPUs (AMD EPYC).", "HSE06 band edges of a bulk crystal in our DFT code, 2 runs (3 to 6 atoms): 5 to 6 s each on 16 vCPUs (AMD EPYC).", "r²SCAN+rVV10 relaxation of a slab in our DFT code, 3 runs (36 to 186 atoms): 26 to 1,190 s each on 16 vCPUs (Intel Xeon).", "r²SCAN+rVV10 single point of a slab in our DFT code, 3 runs (36 to 186 atoms): 27 to 659 s each on 16 vCPUs (Intel Xeon)."]}